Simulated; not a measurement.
{"film": "amorphous In–Ga–Zn oxide (In:Ga:Zn = 1:2:1)", "defect": "one added O", "series": "Added O atoms in amorphous In–Ga–Zn oxide (In:Ga:Zn = 1:2:1), from site to site", "method": "Plane-wave PAW DFT in our DFT code, at the one k-point (¼, ¼, ¼) and at the film's own fixed lattice. r²SCAN found the structures, with the middle of a smooth cutoff at 330 eV in the searches and then at 540 eV. HSE06, DD-PBE0 and HISS are single points at those structures, at 510 eV. DD-PBE0 has 1/ε∞ = 0.287 of exact exchange, by the film's calculated ε∞, and HISS is a double range-separated hybrid. An even number of electrons was relaxed without spin, and then tested for a lower magnetic state in r²SCAN, but in the hybrids only at a peroxide's saddles with a narrow gap. \"HSE06, relaxed\" is no single point, but has each structure converged again in HSE06. At each charge DFT relaxed starting structures about the site. Where a first round of those gave a form of the wanted sort, with an even number of electrons, a learned potential proposed more. The lowest form of that sort was taken, which needn't be the lowest in the cell. Where hops were searched, it then settled, step by step, into any lower minimum that it reaches with its charge kept, either over less than 0.2 eV or, if that minimum is no hop away, by a way no higher than its lowest hop. The film wasn't annealed about it. At −2 the added O is an oxide ion like the rest, and is taken to be the one that is left over when all O are matched to the perfect film's sites by the least movement. At 0 two O are bonded, as a peroxide. The first starts lay within about 3.5 Å of the chosen O, and were followed wherever they relaxed to. The charge −1, which has one hole within 4.2 Å of the added O, was searched from their forms. A single hole counts as trapped if two atoms have at least 0.45 of its spin in r²SCAN, by Hirshfeld's moments. r²SCAN tends to spread a hole, and to distort the film too little about it. It may find none where a hybrid would, and the hybrids' single points may bind one too weakly. That, or a missed form, would make the correlation energy U too low. So a hole was also relaxed in HSE06 directly, with the metals pushed back from one O near the defect, and the spin set there. It began from r²SCAN's lowest minimum, or from the form with no hole, and r²SCAN's starts may include its result. In \"HSE06, relaxed\", levels and comparisons between sites take the lower of the two forms, unless that hole went over 4.2 Å away. Where it's over 0.1 eV the lower, those comparisons leave out the other methods' values that involve this charge, as a film's means always do. They leave out those values in every method where HSE06's hole didn't stay at the defect, and r²SCAN's lies over 0.2 eV above one that spread or went elsewhere. A hop moves the defect by over 1.5 Å, or changes which anions are bonded to each other. It keeps its charge all the way, and in r²SCAN has a barrier back of at least 0.15 eV. Ways on which the charge leaves for a band weren't aimed at, and don't count. An oxide ion often moves by pushing on the next, so any O within 3 Å of it may make that move. But where the spare's own place moves no more than 1.5 Å, it's called a rearrangement, and isn't ranked among the ion's hops. A peroxide's paths were searched without spin, so a lower one on which its two holes part would be missed. A hop's barrier is r²SCAN's highest saddle over the start, with no zero-point energy or correction for images. Where it has several, those within 0.1 eV of that one were tested too, and some lower ones, as where its prefactor is large. So was every saddle at which a peroxide's bond is over 1.6 Å long, or shared with a third O, as the hybrids raise those. Its rate adds the waiting time over any of them that lengthens the wait by a quarter or more in some method. An untested one may still be the slowest. A rate is along that one way, and counts no time in any minimum but the start. A hop's end may fall further. A single hop may be undone, so these aren't the activation energies of diffusion. Climbing-image nudged elastic bands (NEBs) ran towards the likeliest neighbouring minima. A saddle was sought at each hump, and any that converged was relaxed down both sides, until saddles, or NEBs with no hump, joined the two ends, or a few rounds had run. The lowest hops found are given, with each sort of end in turn. Rates are from harmonic transition-state theory with quantum modes and no thermal expansion, times Skodje and Truhlar's tunnelling factor for a parabolic barrier. A prefactor is one saddle's rate divided by exp(−barrier/kT), so it includes the zero-point energy, which the barrier leaves out. Every method's rate has r²SCAN's prefactor, in which any other mode within 15 cm⁻¹ of zero counts as 15. The modes are the whole cell's, at the lower cutoff. Structures and charges are r²SCAN's. A way that was still unjoined after a few rounds of NEBs was dropped, unless those put it under every joined hop, in which case more were run. In, Ga and Zn count as bonded to O, F or N within 2.65, 2.35 and 2.5 Å, and to Cl within 0.35 more. Two anions are bonded within 2.1 Å, or 2.3 with Cl. A metal's count of O leaves out an added O₂. Its bond to O is broken or made if it passes that length by 0.15 Å on both sides.", "film's_making": "The film is modelled by 8 cubic, periodic and stoichiometric cells of 171 atoms, with no surface and no hydrogen of their own. A learned potential cooled each from a melt, at 10 K/ps from 1,900 to 700 K, at no pressure. r²SCAN relaxed the cells to zero pressure, though a cube keeps a shear stress of about 1 GPa, and aged them: it put a vacancy (neutral, and +2) or a proton at each O, or a hydride beside each metal atom, relaxed, undid that and relaxed again, and kept any form that was over 0.04 eV lower with no O–O or metal–metal bond. A wider search can still find lower ones. A sputtered or ALD film isn't made so, and its structure may differ.", "known_errors": "At 14 sites of seven such defects in two compositions, r²SCAN's search was repeated with about twice the starts and paths. Two, of F and Cl in an O's place, found lower starts and hadn't ended. Of the others' 14 lowest barriers, eight stayed within 0.05 eV, and six fell, by 3 to 23%, so a lower hop is often missed. Converged again in cells four times as large, in r²SCAN at the lower cutoff, 13 barriers moved by 0.06 eV (root mean square; 4% of their mean), and one of them by about 20%. Another, which moves 26 atoms, didn't converge there. At the same structures, 94 r²SCAN barriers, none of them O₂'s, differed in VASP by 0.05 eV (root mean square; 4% of their mean), and the oxide ion's by 9%. Against the RPA at the same structures, 131 barriers of F, Cl, N₂ and the oxide ion differed by 8% in r²SCAN, 4% in HSE06, 5% in DD-PBE0 and 14% in HISS (root mean squares, over their mean of 1.3 eV). But 31 of a peroxide were on average 5% under the RPA's in r²SCAN, and 28% over it in HSE06, 33% in DD-PBE0 and 55% in HISS. These defects' prefactors weren't tested, and nor was the harmonic approximation.", "lab_check": "We know of no measured barrier or rate that is surely this defect's, so these values are unchecked.", "cell": {"atoms": "In18 Ga36 Zn18 O99", "side_Å": 12.93, "film's_density_g/cm³": 5.66}, "site": "cell 8, site 91, an O that was chosen at random, apart from its cell's others", "charges": [{"charge": "−2", "start": {"it_is": "an oxide ion", "its_anions": [{"atom": "O", "its_metals_(and_how_many_O_each_has)": "Ga at 2.02 Å (6 O), Zn at 2.05 Å (5 O), In at 2.08 Å (6 O), In at 2.43 Å (6 O)", "Bader_charge_e": -1.29}]}, "other_charges'_lowest_forms,_with_electrons_at_the_conduction_edge": {"0": {"away_Å": 7.9, "over_this_start,_with_that_move_but_no_barrier_eV": {"r²SCAN": 2.36, "HSE06": 2.72, "DD-PBE0": 3.64, "HISS": 3.63, "HSE06, relaxed": 2.75}}, "−1": {"away_Å": 0.5, "over_this_start,_with_that_move_but_no_barrier_eV": {"r²SCAN": 1.17, "HSE06": 1.52, "DD-PBE0": 1.99, "HISS": 2.0, "HSE06, relaxed": 1.54}}}, "search": "43 relaxations at neighbouring places, 25 NEBs and 24 saddles, some of which may be the same", "hops": [{"hop": "the spare oxide ion moves on", "the_spare's_place_moves,_whichever_O_takes_it,_by_Å": 6.5, "saddles_on_the_way": 1, "film's_change": {"furthest_move": "O by 1.53 Å", "move_over_0.5_Å": "3 O and 1 Zn", "bonds_broken": "1 Ga–O and 2 Zn–O", "bonds_made": "2 Ga–O and 1 Zn–O"}, "saddle": {"its_unstable_mode_moves_most": "Zn", "moving_O's_metals": "Ga at 1.92 Å (5 O), In at 2.15 Å (6 O), Zn at 2.20 Å (5 O), Ga at 2.27 Å (5 O)", "atoms_within_3.5_Å_of_the_moving_O_xyz": "O 0.00 0.00 0.00; Ga -0.52 -1.84 -0.07; In 1.01 -0.07 1.90; Zn 1.89 0.94 -0.62; Ga -1.99 0.41 -1.02; O -1.64 -1.40 -1.58; O 0.03 -2.02 1.85; O -1.03 1.69 -1.90; O 2.67 -0.44 0.54; O -2.72 0.08 0.67; O 1.76 1.93 1.43; Ga -2.15 1.36 1.78; O -0.50 1.44 2.71; O 0.84 -3.03 -0.49; O 1.88 1.05 -2.65; Ga 0.23 2.99 1.63; O -1.57 2.92 0.88", "imaginary_wavenumber_cm⁻¹": 76}, "end": {"it_is": "an oxide ion", "its_anions": [{"atom": "O", "its_metals_(and_how_many_O_each_has)": "Ga at 1.84 Å (5 O), Ga at 1.93 Å (5 O), Zn at 2.00 Å (4 O)", "Bader_charge_e": -1.31}]}, "end_over_the_start_eV": {"r²SCAN": 0.1, "HSE06": -0.02, "DD-PBE0": -0.05, "HISS": -0.14, "HSE06, relaxed": -0.02}, "barrier_eV": {"r²SCAN": 0.29, "HSE06": 0.26, "DD-PBE0": 0.26, "HISS": 0.27, "HSE06, relaxed": 0.26}, "barrier's_range_across_methods": {"eV": 0.03, "percent_of_their_mean": 11}, "zero-point_change_eV": -0.01, "rates": {"100 °C": {"prefactor_THz": 9.9, "log10_of_the_rate_per_second": {"r²SCAN": 9.1, "HSE06": 9.5, "DD-PBE0": 9.4, "HISS": 9.4, "HSE06, relaxed": 9.5}, "range_in_decades": 0.4}, "250 °C": {"prefactor_THz": 9.6, "log10_of_the_rate_per_second": {"r²SCAN": 10.2, "HSE06": 10.5, "DD-PBE0": 10.4, "HISS": 10.4, "HSE06, relaxed": 10.5}, "range_in_decades": 0.3}, "400 °C": {"prefactor_THz": 9.5, "log10_of_the_rate_per_second": {"r²SCAN": 10.8, "HSE06": 11.0, "DD-PBE0": 11.0, "HISS": 11.0, "HSE06, relaxed": 11.1}, "range_in_decades": 0.2}}}, {"hop": "the spare oxide ion moves on", "the_spare's_place_moves,_whichever_O_takes_it,_by_Å": 1.9, "saddles_on_the_way": 2, "film's_change": {"furthest_move": "O by 1.90 Å", "move_over_0.5_Å": "4 O, 1 Zn and 1 In", "bonds_broken": "1 In–O, 1 Ga–O and 1 Zn–O", "bonds_made": "3 In–O and 3 Zn–O"}, "saddle": {"its_unstable_mode_moves_most": "O", "moving_O's_metals": "In at 2.05 Å (6 O), In at 2.07 Å (6 O), Zn at 2.09 Å (5 O)", "atoms_within_3.5_Å_of_the_moving_O_xyz": "O 0.00 0.00 0.00; In -0.07 -0.87 -1.86; In -1.75 1.03 0.41; Zn 0.54 -0.09 2.02; O 2.20 -0.62 1.12; O -1.89 0.64 -1.80; O -1.24 0.53 2.36; Ga 2.61 0.73 -0.48; O 0.21 -2.71 -0.66; O 2.29 -0.88 -1.55; O -2.90 -0.80 0.33; O 1.76 2.45 -0.50; In -1.68 -2.63 0.17; O -1.06 2.97 -0.27; In 2.16 -2.49 0.18; O 1.75 1.50 2.51", "imaginary_wavenumber_cm⁻¹": 89}, "end": {"it_is": "an oxide ion", "its_anions": [{"atom": "O", "its_metals_(and_how_many_O_each_has)": "Zn at 2.10 Å (5 O), In at 2.12 Å (6 O), In at 2.13 Å (6 O), In at 2.22 Å (6 O)", "Bader_charge_e": -1.29}]}, "end_over_the_start_eV": {"r²SCAN": 0.51, "HSE06": 0.54, "DD-PBE0": 0.56, "HISS": 0.66, "HSE06, relaxed": 0.54}, "barrier_eV": {"r²SCAN": 0.77, "HSE06": 0.83, "DD-PBE0": 0.86, "HISS": 0.98, "HSE06, relaxed": 0.83}, "barrier's_range_across_methods": {"eV": 0.21, "percent_of_their_mean": 25}, "zero-point_change_eV": -0.06, "rates": {"100 °C": {"prefactor_THz": 51.0, "log10_of_the_rate_per_second": {"r²SCAN": 3.3, "HSE06": 2.4, "DD-PBE0": 2.1, "HISS": 0.5, "HSE06, relaxed": 2.4}, "range_in_decades": 2.8}, "250 °C": {"prefactor_THz": 41.0, "log10_of_the_rate_per_second": {"r²SCAN": 6.2, "HSE06": 5.6, "DD-PBE0": 5.4, "HISS": 4.2, "HSE06, relaxed": 5.6}, "range_in_decades": 2.0}, "400 °C": {"prefactor_THz": 38.0, "log10_of_the_rate_per_second": {"r²SCAN": 7.8, "HSE06": 7.3, "DD-PBE0": 7.2, "HISS": 6.2, "HSE06, relaxed": 7.3}, "range_in_decades": 1.6}}}], "barriers_of_the_other_hops_that_were_found,_in_r²SCAN_at_the_lower_cutoff_eV": [0.89, 1.55, 1.73], "notes": ["While its hops were searched, it settled 0.10 eV under the first search's lowest form, in r²SCAN, and they start from there."]}, {"charge": "0", "start": {"it_is": "a peroxide ion", "bonds": ["O–O at 1.462 Å"], "its_anions": [{"atom": "O", "its_metals_(and_how_many_O_each_has)": "In at 2.10 Å (6 O), Zn at 2.13 Å (4 O)", "Bader_charge_e": -0.69}, {"atom": "O", "its_metals_(and_how_many_O_each_has)": "Ga at 1.86 Å (4 O), In at 2.32 Å (6 O)", "Bader_charge_e": -0.72}]}, "other_charges'_lowest_forms,_with_electrons_at_the_conduction_edge": {"−1": {"away_Å": 8.2, "over_this_start,_with_that_move_but_no_barrier_eV": {"r²SCAN": -1.2, "HSE06": -1.19, "DD-PBE0": -1.65, "HISS": -1.63, "HSE06, relaxed": -1.21}}, "−2": {"away_Å": 7.9, "over_this_start,_with_that_move_but_no_barrier_eV": {"r²SCAN": -2.36, "HSE06": -2.72, "DD-PBE0": -3.64, "HISS": -3.63, "HSE06, relaxed": -2.75}}}, "search": "36 relaxations at neighbouring places, 24 NEBs and 29 saddles, some of which may be the same", "hops": [{"hop": "the O–O bond passes to another pair of O", "saddles_on_the_way": 2, "film's_change": {"furthest_move": "O by 1.91 Å", "move_over_0.5_Å": "5 O", "bonds_broken": "1 Ga–O and 1 Zn–O", "bonds_made": "1 In–O, 1 Ga–O and 1 Zn–O"}, "saddle": {"its_unstable_mode_moves_most": "O", "bonds": ["O–O at 1.890 Å", "O–O at 2.054 Å"], "its_anions": [{"atom": "O", "its_metals_(and_how_many_O_each_has)": "Zn at 1.94 Å (4 O), Zn at 1.99 Å (5 O), In at 2.12 Å (6 O)", "Bader_charge_e": -0.96}, {"atom": "O", "its_metals_(and_how_many_O_each_has)": "Ga at 1.84 Å (4 O), Zn at 2.08 Å (4 O), In at 2.15 Å (6 O)", "Bader_charge_e": -1.11}, {"atom": "O", "its_metals_(and_how_many_O_each_has)": "Zn at 2.12 Å (5 O), In at 2.13 Å (6 O)", "Bader_charge_e": -0.66}], "moving_O's_metals": "Zn at 2.12 Å (5 O), In at 2.13 Å (6 O)", "atoms_within_3.5_Å_of_the_moving_O_xyz": "O 0.00 0.00 0.00; O 0.58 1.57 -0.87; O -0.29 -1.54 1.33; Zn -1.07 0.79 -1.65; In 2.03 0.04 -0.64; Zn -0.14 2.64 0.59; O 0.28 1.60 2.27; In 0.94 -0.46 2.73; O -2.60 0.58 1.32; O 2.65 -0.39 1.38; Ga 0.18 -3.02 0.34; O 0.23 -2.71 -1.52; O -2.24 -0.70 -2.23; O 1.72 -0.39 -2.86; O -2.12 2.41 -1.18; Ga -1.59 1.34 2.72", "imaginary_wavenumber_cm⁻¹": 250}, "end": {"it_is": "a peroxide ion", "bonds": ["O–O at 1.554 Å"], "its_anions": [{"atom": "O", "its_metals_(and_how_many_O_each_has)": "Zn at 1.93 Å (4 O), In at 2.15 Å (6 O), Zn at 2.49 Å (5 O)", "Bader_charge_e": -0.75}, {"atom": "O", "its_metals_(and_how_many_O_each_has)": "Zn at 1.90 Å (5 O), In at 2.11 Å (6 O)", "Bader_charge_e": -0.68}]}, "end_over_the_start_eV": {"r²SCAN": 0.47, "HSE06": 0.51, "DD-PBE0": 0.5, "HISS": 0.5, "HSE06, relaxed": 0.51}, "barrier_eV": {"r²SCAN": 0.73, "HSE06": 1.15, "DD-PBE0": 1.22, "HISS": 1.45, "HSE06, relaxed": 1.16}, "barrier's_range_across_methods": {"eV": 0.72, "percent_of_their_mean": 63}, "zero-point_change_eV": -0.04, "rates": {"100 °C": {"prefactor_THz": 4.8, "log10_of_the_rate_per_second": {"r²SCAN": 2.8, "HSE06": -2.8, "DD-PBE0": -3.8, "HISS": -6.9, "HSE06, relaxed": -3.0}, "range_in_decades": 9.7}, "250 °C": {"prefactor_THz": 3.8, "log10_of_the_rate_per_second": {"r²SCAN": 5.5, "HSE06": 1.5, "DD-PBE0": 0.8, "HISS": -1.4, "HSE06, relaxed": 1.4}, "range_in_decades": 6.9}, "400 °C": {"prefactor_THz": 3.4, "log10_of_the_rate_per_second": {"r²SCAN": 7.0, "HSE06": 4.0, "DD-PBE0": 3.4, "HISS": 1.7, "HSE06, relaxed": 3.9}, "range_in_decades": 5.4}}}], "barriers_of_the_other_hops_that_were_found,_in_r²SCAN_at_the_lower_cutoff_eV": [0.96, 1.02, 1.14, 1.18, 1.44, 1.83], "notes": ["r²SCAN's search also met a minimum 0.21 eV under the start, with the defect 2.5 Å away and 4 of the atoms moved by over 0.5 Å.", "In r²SCAN, HSE06, DD-PBE0, HISS and relaxed HSE06, another charge's lowest form lies under the top of every hop that was found, so it may sooner change its charge in a film that has free electrons. Doing so in place may take more."]}], "note_on_the_runs": "A run of rough relaxations has up to four, with the time of all and the steps of the longest.", "run_times": ["rough r²SCAN relaxations of a search, in our DFT code, 21 runs (172 atoms): 318 to 3,617 s each on 4 vCPUs (AMD EPYC, Intel Xeon).", "rough r²SCAN bands, with their saddles and descents, in our DFT code, 49 runs (172 atoms): 135 to 5,797 s each on 4 vCPUs (AMD EPYC, Intel Xeon).", "r²SCAN saddle search and single point, in our DFT code, 3 runs (172 atoms): 249 to 685 s each on 8 vCPUs (AMD EPYC, Intel Xeon).", "single points in HSE06, DD-PBE0, HISS, with the search for lower states, in our DFT code, 4 runs (172 atoms): 781 to 2,480 s each on 16 vCPUs (AMD EPYC, Intel Xeon).", "HSE06 saddle search and single point, in our DFT code, 3 runs (172 atoms): 586 to 738 s each on 16 vCPUs (AMD EPYC).", "r²SCAN relaxation and single point, in our DFT code, 3 runs (172 atoms): 158 to 442 s each on 8 vCPUs (AMD EPYC, Intel Xeon).", "single points in HSE06, DD-PBE0, HISS, with the search for lower states, in our DFT code, 2 runs (172 atoms): 44 to 68 s each on one H100.", "HSE06 relaxation and single point, in our DFT code (172 atoms): 33 s on one H100.", "the whole cell's rough r²SCAN force constants, by finite differences, in our DFT code, 4 runs (172 atoms): 181 to 208 s each on one H100.", "HSE06 relaxation and single point, in our DFT code, 2 runs (172 atoms): 425 to 893 s each on 16 vCPUs (AMD EPYC, Intel Xeon).", "the whole cell's rough r²SCAN force constants, by finite differences, in our DFT code (172 atoms): 14,406 s on 4 vCPUs (AMD EPYC)."]}